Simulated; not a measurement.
{"series": "Rh clusters on Si(100)-(2×1), with one F on each dimer atom", "what_changes": "the number of atoms", "about": "These values are gathered from the members' own records, and the series may have further members that aren't given here. A pair of members is compared in the methods that have both. The methods disagree on it if two put it in opposite orders, each by more than any stated margin, and it's otherwise too close to tell if one is within that margin. Signs are counted likewise. A percentage is null where the mean size is within the margin. Agreement between methods doesn't show that they're right.", "quantities": [{"quantity": "energy per atom over the bulk metal, in eV", "methods_and_checks": ["Slab DFT in our DFT code, on the lowest flat and heaped clusters that a search with learned potentials and DFT found. Each semilocal method relaxed those, and any hybrid's or VASP's values are single points. A positive binding is a gain. One that breaks or much stretches a bond of the slab counts as reacted, and is used only where no other was found, or where most clusters react. A cluster is heaped if an atom sits on top of others, or stands over 1.2 Å above one and clearly further from the slab, so an upright one counts. Any other is called flat, and can be tilted, puckered or even three-dimensional. Either may be a saddle. This method missed our own marks against measurements. In r²SCAN+rVV10, dimers' binding on metals had a median error of 47% (0.09 eV; always guessing the measured median gives 34%), too strong in 6 of 14, with the right sign in 10 of 11 changes over 0.1 eV. Lone atoms' binding, nearly all on metals, had a median error of 26% (0.53 eV; always guessing the measured median gives 15%), too strong in 21 of 26, with the right sign in 48 of 62 changes over 0.1 eV. Whether the flat cluster of six is the lower gave the observed wetting in 50 of 59 pairs, and wrongly said 'wets' in 9 and 'does not wet' in 0, while guessing that metals alone are wetted gets 50. No nitride, silica or passivated face was among these. The search can miss a form's lowest cluster, and the slab, its mesh or a sheet's cell can be too small. A search of twice the effort from another seed, on 25 random pairs whose surface mostly stays intact, ended over 0.1 eV lower for 8 of 129 structures and as much higher for 1 (by at most 1.2 eV, or 11% of that one's binding against free atoms). It found 6 forms that the first hadn't, and missed 3. With a denser mesh (and a metal one layer thicker) or a wider sheet, the binding per atom of 12 clusters of four against free atoms moved by at most 0.09 eV (2%). Heaped less flat moved by at most 0.11 eV (10% of its mean size), but for one case whose new search missed the lowest heap, by 2.0 eV."], "members": [{"member": "2 atoms", "note": "The cluster that the energies use lies wholly beneath the slab's top layer, so they say nothing of how the metal binds to this surface or wets it. The surface reacts, and a lower structure may well have been missed.", "r²SCAN+rVV10": 0.65, "rev-vdW-DF2": 0.71}, {"member": "3 atoms", "note": "The cluster that the energies use lies wholly beneath the slab's top layer, so they say nothing of how the metal binds to this surface or wets it. The surface reacts, and a lower structure may well have been missed.", "r²SCAN+rVV10": 0.41, "PBEsol": 0.24, "rev-vdW-DF2": 0.48}], "agreement": {"margin": 0.04, "all methods": {"on_each_member's_sign": {"agree": 2, "disagree": 0}, "on_each_pair's_order": {"agree": 1, "disagree": 0}}, "rev-vdW-DF2 against r²SCAN+rVV10": {"on_each_member's_sign": {"agree": 2, "disagree": 0}, "on_each_pair's_order": {"agree": 1, "disagree": 0}, "mean_difference": 0.065, "mean_absolute_difference_as_percent_of_the_mean_size": 12.3, "mean_absolute_difference_in_changes_between_members_as_percent_of_their_mean_size": 4.2}}}]}